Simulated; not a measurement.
{"property": "local vibrational modes of a defect", "host": "polar orthorhombic HfO₂", "formula": "HfO2", "defect": "C on a site of O paired with Sc on a site of Hf", "symbol": "C_O–Sc_Hf", "charge": "+3", "space_group_of_the_host": "Pca2_1", "series": ["Local modes of C on a site of O paired with another defect, in polar orthorhombic HfO₂", "Local modes of C_O–Sc_Hf in polar orthorhombic HfO₂, by charge", "Local modes of C_O–Sc_Hf(+3) across hosts"], "method": "Every value is calculated by DFT, and not measured, in the plane-wave PAW program VASP 6.6.1, and is in the meta-GGA r²SCAN unless it's under another method's name. The cell has 96 sites, on the lattice of r²SCAN in our DFT code, with one mean-value k-point, a cutoff of 500 eV and the PAW files C_GW_new, Hf_sv_GW, O_GW_new and Sc_sv_GW. Its charge has a uniform background, and its forces no correction for that. Each run began with a rough one in PBEsol, from neutral atoms, whose mismatch in charge can set off a BRMIX warning there. The form and spin that it starts from were the lowest at this charge in HSE06, in a search of many sites, shapes and spins in our DFT code, on an earlier build, in which this charge is stable for some Fermi levels. That leaves out states whose carrier spreads into the host's bands. Such a search misses a lower form in about 4% of cases. r²SCAN relaxed that start, and moved the light atom (C#1) by ±0.02 Å along three axes. The other force constants began as the perfect supercell's in r²SCAN, with guessed springs for new bonds. Those that a local mode needs were then calculated, by further moves along it, until at least 95% of it lay along calculated moves. That analysis is by our own code. To compare methods, the screened hybrid HSE06 and the GGAs PBEsol and RPBE were each set to relax the defect in that cell, and to move it there along the highest of those modes, up to three (only the highest of a degenerate set), allowing for a small change in their shape. All keep that one lattice. Each method's own would change its values. There is no dispersion term, spin–orbit coupling, temperature or zero-point expansion of the lattice.", "lab_check": "For modes of heavier atoms, r²SCAN passed a check against 45 measured lines in semiconductors, with none in an oxide. It found no mode for one. Its harmonic values of the rest were 2.0% off on average and 9% at worst, and its changes between defects in one host were 8% off, with the right sign in 269 of the 270 that were over 3%. HSE06 was about 2% off, and PBEsol and RPBE 3 to 4% too low. Over both H and heavier atoms, 45 isotope shifts were 4.6% off. Most of the measured lines were read in abstracts, reviews and tables, and no mode in a gap of the host's bands was among them.", "known_error": "In 95 defects in oxides, nitrides and other crystals with wide gaps, a cell of about twice this size changed local modes by 0.5% on average and 2.6% at most, but for one that relaxed otherwise. A 2×2×2 k-mesh changed those of about 120 defects by 0.2% on average and 3% at most. Harder PAW files at 950 eV changed 115 defects' modes by 0.5% on average and 7% at most. Moving every atom changed three defects' by at most 0.2%. A mode near a band's edge can count as local in one cell and not in another, and one can be missed if it's weakly localised, above all in a gap, or if it lies mostly on a displaced neighbour. Under 1,000 cm⁻¹ HSE06's values, which come from its forces, are now and then rough. ", "definitions": "A local mode here lies outside the perfect crystal's phonon bands (over 1% above their top, or in a gap and 2.5% clear of them), and has at least 30% of its kinetic energy on the light atoms and their neighbours. The defect's other atoms may have modes of their own, which are given apart, and only where they were calculated and lie over 2% above the bands. The point group is that of the atoms within about 3 Å of the defect, to 0.05 Å. Modes that it makes degenerate are given as one, at their mean, since the cell's shape and its k-points can split them, and can lower the point group too. Wavenumbers are harmonic unless they're called anharmonic, and are for each element's commonest isotope. Whether a mode shows in infrared absorption or Raman scattering isn't calculated. A light atom's force constants and own wavenumbers are with every other atom held, along its three principal axes, and aren't lines of a spectrum. Its quartiles are those of the wavenumbers among which its kinetic energy along that axis is shared once all atoms move. Inside the host's bands these are rough, since they rest mostly on the perfect crystal's force constants, and are no sharp lines. A small v is a vacancy.", "structure_in_r²SCAN": {"shape": "One Sc lies 0.56 Å from a 7-fold site of Hf, with 7 O at 1.94 to 2.80 Å and 1 C at 2.39 Å. One C lies between the sites, with 2 O at 1.31 to 1.33 Å, 1 Hf at 2.30 Å and 1 Sc at 2.39 Å. A 3-fold site of O is empty, 2.57 Å from the Sc and 1.45 Å from the C. Those two atoms are 2.39 Å apart. Of the host's other atoms, these have drawn apart: Hf–O from 2.14 to 2.85 Å.", "point_group": "C1", "atoms_Å": {"C#1": "0.000 0.000 0.000", "O#2": "-1.047 0.063 -0.778", "O#3": "-0.250 0.553 1.179", "Hf#4": "1.924 -1.253 -0.150", "Sc#5": "-1.010 2.158 -0.197"}, "largest_force_left_eV/Å": 0.01}, "electrons_in_r²SCAN": {"net_spin_μB": 0, "least_gap_within_one_spin_at_the_k_point_eV": 3.1, "energies_of_other_net_spins_above_it_unrelaxed_eV": {"2 μB": 2.51}}, "top_of_the_host's_phonon_bands_in_r²SCAN": "786 cm⁻¹, from the force constants of a perfect cell of 144 sites. Those lack the long-range field of the longest longitudinal optical waves, which may lie higher, or in a gap. Without that field a gap among the optical bands can also close, and a mode in it then isn't listed.", "local_modes": [{"r²SCAN_wavenumber_cm⁻¹": 1302, "degeneracy": 1, "lies": "66% above the host's phonon bands", "shares_of_its_kinetic_energy": {"C#1": 0.64, "O#2": 0.27, "O#3": 0.09}, "moves_for_a_longest_of_1": {"C#1": "0.95 -0.32 0.01", "O#2": "-0.49 0.04 -0.29", "O#3": "-0.13 0.13 0.25"}, "changes_of_bonds_with_those_moves": {"C#1–O#2": 1.35, "C#1–O#3": 0.61, "C#1–Hf#4": -0.98, "C#1–Sc#5": 0.71}, "isotopes_in_r²SCAN": [{"change": "¹³C in place of ¹²C at C#1", "wavenumber_cm⁻¹": 1270, "shift_cm⁻¹": -32.1}, {"change": "¹⁸O in place of ¹⁶O at O#2", "wavenumber_cm⁻¹": 1283, "shift_cm⁻¹": -18.9}], "by_method_cm⁻¹": {"r²SCAN": 1302, "HSE06": 1367, "PBEsol": 1278, "RPBE": 1264}, "methods'_range_as_%_of_their_mean": 7.9}, {"r²SCAN_wavenumber_cm⁻¹": 1165, "degeneracy": 1, "lies": "48% above the host's phonon bands", "motion": "C#1 moves to and fro between O#2 and O#3, lengthening one distance as it shortens the other: an asymmetric stretch.", "shares_of_its_kinetic_energy": {"C#1": 0.65, "O#3": 0.24, "O#2": 0.09}, "moves_for_a_longest_of_1": {"C#1": "-0.10 -0.34 -0.93", "O#2": "0.21 0.04 0.23", "O#3": "-0.11 0.23 0.47"}, "changes_of_bonds_with_those_moves": {"C#1–O#2": -0.92, "C#1–O#3": 1.49, "C#1–Hf#4": -0.17, "C#1–Sc#5": 0.2}, "isotopes_in_r²SCAN": [{"change": "¹³C in place of ¹²C at C#1", "wavenumber_cm⁻¹": 1136, "shift_cm⁻¹": -29.6}, {"change": "¹⁸O in place of ¹⁶O at O#3", "wavenumber_cm⁻¹": 1149, "shift_cm⁻¹": -16.2}], "by_method_cm⁻¹": {"r²SCAN": 1165, "HSE06": 1245, "PBEsol": 1164, "RPBE": 1132}, "methods'_range_as_%_of_their_mean": 9.6}, {"r²SCAN_wavenumber_cm⁻¹": 823, "degeneracy": 1, "lies": "5% above the host's phonon bands, but so near them that the longest longitudinal optical waves, which the cell lacks, may reach it", "shares_of_its_kinetic_energy": {"O#2": 0.42, "O#3": 0.4, "C#1": 0.14}, "moves_for_a_longest_of_1": {"C#1": "-0.56 0.34 0.07", "O#2": "-0.15 -0.35 -0.92", "O#3": "0.52 0.18 0.80"}, "changes_of_bonds_with_those_moves": {"C#1–O#2": 0.23, "C#1–O#3": 0.38, "C#1–Hf#4": 0.67, "C#1–Sc#5": -0.57}, "isotopes_in_r²SCAN": [{"change": "¹³C in place of ¹²C at C#1", "wavenumber_cm⁻¹": 818, "shift_cm⁻¹": -4.7}], "by_method_cm⁻¹": {"r²SCAN": 823, "HSE06": 843, "PBEsol": 799, "RPBE": 799}, "methods'_range_as_%_of_their_mean": 5.3}], "light_atoms_in_r²SCAN": [{"atom": "C#1", "neighbours_Å": {"O#2": 1.306, "O#3": 1.326, "Hf#4": 2.301, "Sc#5": 2.391}, "principal_axes": [{"axis": "-0.93 0.37 0.07", "force_constant_eV/Å²": 52.9, "own_wavenumber_cm⁻¹": 1095, "quartiles_cm⁻¹": [820, 1300, 1300]}, {"axis": "0.20 0.33 0.92", "force_constant_eV/Å²": 40.5, "own_wavenumber_cm⁻¹": 958, "quartiles_cm⁻¹": [270, 1170, 1170]}, {"axis": "0.32 0.87 -0.38", "force_constant_eV/Å²": 13.9, "own_wavenumber_cm⁻¹": 561, "quartiles_cm⁻¹": [570, 590, 610]}]}], "bonds_by_method_Å": {"mean from C#1 to O#2 and O#3": {"r²SCAN": 1.316, "HSE06": 1.304, "PBEsol": 1.321, "RPBE": 1.328}}, "host_crystal": {"primitive_cell_Å": ["0.0000 5.0301 0.0000", "0.0000 0.0000 5.0588", "5.2461 0.0000 0.0000"], "supercell_matrices": {"96 sites": [[0, 0, 2], [1, 2, 0], [-2, 0, 1]]}}, "run_times": ["r²SCAN relaxation, force constants and local modes, in VASP, in the small cell (96 atoms): 3,224 s on 16 vCPUs (AMD EPYC).", "HSE06 relaxation and displacements, in VASP, in the small cell (96 atoms): 11,474 s on 32 vCPUs (AMD EPYC).", "PBEsol relaxation and displacements, in VASP, in the small cell (96 atoms): 1,485 s on 16 vCPUs (AMD EPYC).", "RPBE relaxation and displacements, in VASP, in the small cell (96 atoms): 2,151 s on 16 vCPUs (AMD EPYC).", "r²SCAN single point at another spin, in VASP, in the small cell (96 atoms): 188 s on 32 vCPUs (AMD EPYC)."]}